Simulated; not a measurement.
{"series": "Competing phases: perovskite CaTiO₃ with n times 1 Hf for Ti, with its cations in a quasi-random order, stress-free", "what_changes": "the share", "about": "These values are gathered from the members' own records, and the series may have further members that aren't given here. A pair of members is compared in the methods that have both. The methods disagree on it if two put it in opposite orders, each by more than any stated margin, and it's otherwise too close to tell if one is within that margin. Signs are counted likewise. A percentage is null where the mean size is within the margin. Agreement between methods doesn't show that they're right.", "quantities": [{"quantity": "its energy over the compounds into which it could split, in meV per formula unit", "methods_and_checks": ["DFT in VASP at 0 K, in small ordered cells, from structures that the learned potential PET-MAD proposed. Each functional has its own relaxations, but for HSE06, which is on the r²SCAN+rVV10 structures. For such cells it has no check against measurements. A doped cell is one arrangement in one shape of cell, either of which can decide the sign of a change."], "members": [{"member": "n = 1 in 8 formula units, Ca₈Ti₇HfO₂₄", "r²SCAN+rVV10": 36.2, "PBEsol": 34.7, "LDA": 38.9, "HSE06": 32.4}, {"member": "n = 2 in 8 formula units, Ca₈Ti₆Hf₂O₂₄", "note": "As the cell repeats, its added Hf atoms form endless rows of sites under 4 Å apart.", "r²SCAN+rVV10": 57.2, "PBEsol": 54.7, "LDA": 60.3, "HSE06": 54.2}, {"member": "n = 3 in 8 formula units, Ca₈Ti₅Hf₃O₂₄", "note": "As the cell repeats, its added Hf atoms form endless sheets of sites under 4 Å apart.", "r²SCAN+rVV10": 65.9, "PBEsol": 62.9, "LDA": 69.4, "HSE06": 67.0}, {"member": "n = 4 in 8 formula units, Ca₈Ti₄Hf₄O₂₄", "note": "As the cell repeats, its added Hf atoms form an endless network of sites under 4 Å apart.", "r²SCAN+rVV10": 77.7, "PBEsol": 74.1, "LDA": 83.8, "HSE06": 76.4}, {"member": "n = 5 in 8 formula units, Ca₈Ti₃Hf₅O₂₄", "note": "As the cell repeats, its remaining Ti atoms form endless sheets of sites under 4 Å apart.", "r²SCAN+rVV10": 62.0, "PBEsol": 59.2, "LDA": 66.1, "HSE06": 62.1}, {"member": "n = 6 in 8 formula units, Ca₈Ti₂Hf₆O₂₄", "note": "As the cell repeats, its remaining Ti atoms form endless rows of sites under 4 Å apart.", "r²SCAN+rVV10": 51.7, "PBEsol": 49.5, "LDA": 55.8, "HSE06": 51.4}, {"member": "n = 7 in 8 formula units, Ca₈TiHf₇O₂₄", "r²SCAN+rVV10": 35.2, "PBEsol": 34.5, "LDA": 36.3, "HSE06": 37.3}], "agreement": {"margin": 1.5, "all methods": {"on_each_member's_sign": {"agree": 7, "disagree": 0}, "on_each_pair's_order": {"agree": 20, "disagree": 1}}, "PBEsol against r²SCAN+rVV10": {"on_each_member's_sign": {"agree": 7, "disagree": 0}, "on_each_pair's_order": {"agree": 20, "disagree": 0, "too_close_to_tell": 1}, "mean_difference": -2.33, "mean_absolute_difference_as_percent_of_the_mean_size": 4.2, "mean_absolute_difference_in_changes_between_members_as_percent_of_their_mean_size": 6.2}, "LDA against r²SCAN+rVV10": {"on_each_member's_sign": {"agree": 7, "disagree": 0}, "on_each_pair's_order": {"agree": 20, "disagree": 0, "too_close_to_tell": 1}, "mean_difference": 3.53, "mean_absolute_difference_as_percent_of_the_mean_size": 6.4, "mean_absolute_difference_in_changes_between_members_as_percent_of_their_mean_size": 9.5}, "HSE06 against r²SCAN+rVV10": {"on_each_member's_sign": {"agree": 7, "disagree": 0}, "on_each_pair's_order": {"agree": 20, "disagree": 0, "too_close_to_tell": 1}, "mean_difference": -0.729, "mean_absolute_difference_as_percent_of_the_mean_size": 3.0, "mean_absolute_difference_in_changes_between_members_as_percent_of_their_mean_size": 13.8}}}]}